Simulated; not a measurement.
{"material": "P-4m2 InGaAs₂(001) [zincblende (100)] on P-3m1 CaMg₂As₂(10-11)", "family": "junctions of semiconductors and insulators", "design": {"substrate": "CaMg2As2", "film": "InGaAs2", "fit": 1}, "method": "One abrupt interface between two stoichiometric slabs in vacuum, at 0 K, with the film strained to the substrate. Indices are on the axes of each space group's standard setting. Each crystal was relaxed beforehand in r²SCAN+rVV10 in VASP. The learned potential PET-MAD ranked its faces and endings, and with D3 chose the arrangement, and but for magnetic metals and some other magnets set the film's thinning and inner displacements and each slab's far face, which DFT holds as they are. r²SCAN+rVV10 in our DFT code (PAW, 480 eV, dipole correction) relaxed up to 6 Å on each side of the interface, and the same atoms of each slab alone, for up to three pairs of endings. The values are those of the pair with the highest work of separation less the cost of its two cuts, which is the potential's less what the bare slabs gain in DFT. Band edges are those of the unstrained bulk crystals in HSE06, plus any spin–orbit shift from r²SCAN in VASP, lined up by the atoms' potentials in each slab's middle, and followed to the interface along any field there.", "check_against_measurements": {"summary": "The valence offsets were compared with published measurements on 103 pairs, whatever face was measured, and the conduction offsets on 40, many of them derived from measured gaps. They were 0.91 and 0.93 eV off (root mean square). Half of the valence offsets were within 0.38 eV, but 19 missed by over 1 eV, and the worst by 3.9 eV. Sorted afterwards, those with a face that is said to be made neutral by a partly filled plane, or with a warning of a field, did no better than predicting no change, and those with a gap of over 6 eV were about 1.2 eV off. The work and the dipole are unchecked. About a fifth of the library was added after this comparison: most of its magnets, ordered alloys and semimetals, every crystal of over 24 atoms, and those with Pr, Nd or a noble gas.", "properties": {"valence offset": {"bar": "missed, with a mean error in a change of 0.92 eV, against a bar of 0.35 and 1.76 for predicting no change", "least_change_taken_as_resolved": "0.95 eV"}, "conduction offset": {"bar": "missed, with a mean error in a change of 0.70 eV, against a bar of 0.35 and 1.42 for predicting no change", "least_change_taken_as_resolved": "0.95 eV"}}}, "warnings": ["Under this face, InGaAs₂'s ordered cell has planes with unlike shares of In and Ga, where a random alloy's are alike. So its bare levels and the values belong to this ordering and ending, and needn't be the alloy's.", "InGaAs₂ is a small ordered cell, which stands for a crystal whose mixed atoms are usually disordered. Its gap and band edges may differ from a random one's by a few tenths of an eV.", "Nothing tests how far the two crystals would react in time, or whether this interface could be grown. Other faces, endings or oxygen contents can give very different values."], "caution": "Some of these results are doubtful; see the notes after them.", "substrate": {"formula": "CaMg2As2", "space_group": "P-3m1", "lattice_lengths_A": [4.335, 4.335, 7.099], "face": "(10-11)", "cells_in_the_ending": 1, "outer_planes_before_relaxing": "Mg, CaAs at 0.9 Å, As at 1.3 Å, Mg at 2.0 Å", "on_the_relaxed_bare_face": "each element's outermost atom lies at a depth of 0.0 Å for Mg, 0.4 Å for As and 0.8 Å for Ca", "hse06_gap_eV": 1.84, "r2scan_rvv10_gap_without_spin_orbit_coupling_eV": 1.64, "spin_orbit_coupling_included": true, "bare_ionisation_energy_eV": 4.03, "bare_electron_affinity_eV": 2.19}, "film": {"formula": "InGaAs2", "space_group": "P-4m2", "lattice_lengths_A": [4.129, 4.129, 5.929], "face": "(001)", "cells_in_the_ending": 2, "outer_planes_before_relaxing": "Ga, As₂ at 1.4 Å, In₂ at 3.0 Å", "on_the_relaxed_bare_face": "each element's outermost atom lies at a depth of 0.0 Å for Ga, 0.0 Å for As and 1.7 Å for In", "note": "The lattice lengths are the unstrained crystal's, and the bare levels the strained film's.", "hse06_gap_eV": 0.56, "r2scan_rvv10_gap_without_spin_orbit_coupling_eV": 0.33, "spin_orbit_coupling_included": true, "bare_ionisation_energy_eV": 4.93, "bare_electron_affinity_eV": 4.37}, "fit": "6 cells of InGaAs₂(001) on 3 of CaMg₂As₂(10-11), with [100] along [2-1-1-3], in 104.5 Å² and 186 atoms; the film is strained by +4.2% and −2.0% in the plane and −1.0% along its normal", "values": {"valence_offset_eV": 0.26, "conduction_offset_eV": -1.02, "work_of_separation_J_per_m2": 0.77, "shortest_distance_across_A": 2.51, "interface_dipole_eV": 1.15, "alignment": "straddling (type I), with the lower conduction edge in InGaAs₂ and the higher valence edge in InGaAs₂"}, "standard_errors": {"work_of_separation_J_per_m2": 0.02, "valence_offset_eV": 0.07, "conduction_offset_eV": 0.07, "interface_dipole_eV": 0.1, "shortest_distance_across_A": 0.05}, "definitions": {"valence_offset_eV": "The film's valence edge less the substrate's.", "conduction_offset_eV": "The film's conduction edge less the substrate's.", "work_of_separation_J_per_m2": "The energy to part the interface into two relaxed slabs, with the film still strained.", "shortest_distance_across_A": "The shortest distance between an atom of the substrate and one of the film.", "interface_dipole_eV": "How far joining raises the film's levels against the substrate's, from where a common vacuum level puts them.", "standard_errors": "Rough allowances for tied endings, a field in a slab, charge in r²SCAN's bands or a semimetal's gap on the k-mesh. They aren't statistical, and leave out the method's own error."}, "search": ["the learned potential PET-MAD, with D3's dispersion, relaxed 32 placings of 2 pairs of endings, and has a work of separation of 0.82 J/m² for this one", "CaMg₂As₂ ends, before relaxing and in one cell of its face, in Mg, CaAs at 0.9 Å, As at 1.3 Å, Mg at 2.0 Å", "InGaAs₂(001) is made neutral by a partly filled outer plane, and ends, before relaxing and in 2 cells of its face, in Ga, As₂ at 1.4 Å, In₂ at 3.0 Å", "InGaAs₂'s indices are on its ordered cell's axes, and its (001) is the (100) face of its parent zincblende"], "other_endings": ["in the same DFT with InGaAs₂ ending in In, As₂ at 1.6 Å, Ga₂ at 3.0 Å, which ranks 0.02 J/m² behind: valence offset +0.40 eV, conduction offset −0.88 eV, dipole +0.95 eV and work of separation 0.80 J/m², with a bare ionisation energy of 4.58 eV for InGaAs₂ and As–Mg nearest across (its joined cell's furthest atom, of In, moved 0.99 Å)", "another pair of endings ties with the first, in this ranking or in the potential's alone, so its values could have come first"], "bonding": "shortest distance across 2.51 Å (Ga–As, the film's atom first); contacts within 1.17 times their covalent radii and 0.7 Å of both atoms' shortest: Ga–As 2.9 per nm² at 2.51–2.56 Å, As–Mg 2.9 per nm² at 2.57–2.81 Å, Ga–Mg 1.0 per nm² at 2.83 Å, As–Ca 1.9 per nm² at 3.08–3.18 Å", "structure": {"cell_A": [[2.168, 8.031, 0.0], [-13.006, 0.0, 0.0], [0.0, 0.0, 56.0]], "symbols": "Mg As Ca As Mg Mg As Ca As Mg Mg As Ca As Mg Mg As Ca As Mg Mg As Ca As Mg Mg As Ca As Mg Mg As Ca As Mg Mg As Ca As Mg Mg As Ca As Mg Mg As Ca As Mg Mg As Ca As Mg Mg As Ca As Mg Mg As Ca As Mg Mg As Ca As Mg Mg As Ca As Mg Mg As Ca As Mg Mg As Ca As Mg Mg As Ca As Mg Ga As As In In As As Ga Ga As As In In As As Ga Ga As As In In As As Ga Ga As As In In As As Ga Ga As As In In As As Ga Ga As As In In As As Ga Ga As As In In As As Ga Ga As As In In As As Ga Ga As As In In As As Ga Ga As As In In As As Ga Ga As As In In As As Ga Ga As As In In As As Ga", "substrate_atoms": 90, "positions_from_the_learned_potential_A": [[-6.5, 3.81, 7.25], [-8.67, 5.14, 7.69], [-6.5, 7.33, 8.05], [-6.5, 1.39, 8.23], [-8.67, 2.65, 9.05], [-8.67, 5.54, 10.3], [-6.5, 6.88, 11.03], [-6.5, 1.02, 11.31], [-8.67, 3.16, 11.63], [-6.5, 4.48, 12.31], [-6.5, 7.33, 13.64], [-6.5, 0.61, 14.36], [-8.67, 2.76, 14.63], [-6.5, 4.92, 14.91], [-8.67, 6.23, 15.63], [-6.5, 1.05, 16.95], [-8.67, 2.36, 17.68], [-6.5, 4.52, 17.95], [-8.67, 6.68, 18.23], [-6.5, 7.99, 18.95], [-8.67, 2.81, 20.27], [-6.51, 4.12, 20.98], [-8.67, 6.28, 21.28], [-8.64, 0.41, 21.58], [-6.49, 1.76, 22.27], [-6.5, 4.68, 23.56], [-8.69, 6.02, 24.29], [-6.39, 7.96, 24.69], [-6.5, 2.28, 24.95], [-8.71, 3.77, 25.6], [-2.17, 3.81, 7.25], [-4.34, 5.14, 7.69], [-2.17, 7.33, 8.05], [-2.17, 1.39, 8.23], [-4.34, 2.65, 9.05], [-4.34, 5.54, 10.3], [-2.17, 6.88, 11.03], [-2.17, 1.02, 11.31], [-4.34, 3.16, 11.63], [-2.17, 4.48, 12.31], [-2.17, 7.33, 13.64], [-2.17, 0.61, 14.36], [-4.34, 2.76, 14.63], [-2.17, 4.92, 14.91], [-4.34, 6.23, 15.63], [-2.17, 1.05, 16.95], [-4.34, 2.36, 17.68], [-2.17, 4.52, 17.95], [-4.34, 6.68, 18.23], [-2.17, 7.99, 18.95], [-4.34, 2.81, 20.27], [-2.15, 4.14, 20.89], [-4.33, 6.27, 21.26], [-4.35, 0.4, 21.55], [-2.16, 1.7, 22.14], [-2.16, 4.55, 23.46], [-4.31, 5.88, 24.25], [-2.25, 8.02, 24.66], [-2.11, 2.11, 24.62], [-4.1, 3.51, 25.36], [-10.84, 3.81, 7.25], [-0.0, 5.14, 7.69], [-10.84, 7.33, 8.05], [-10.84, 1.39, 8.23], [-0.0, 2.65, 9.05], [-0.0, 5.54, 10.3], [-10.84, 6.88, 11.03], [-10.84, 1.02, 11.31], [-0.0, 3.16, 11.63], [-10.84, 4.48, 12.31], [-10.84, 7.33, 13.64], [-10.84, 0.61, 14.36], [0.0, 2.76, 14.63], [-10.84, 4.92, 14.91], [0.0, 6.23, 15.63], [-10.84, 1.05, 16.95], [0.0, 2.36, 17.68], [-10.84, 4.52, 17.95], [-0.0, 6.68, 18.23], [-10.84, 7.99, 18.95], [-0.0, 2.81, 20.27], [-10.86, 4.11, 21.06], [-0.03, 6.29, 21.23], [0.01, 0.37, 21.55], [-10.82, 1.67, 22.27], [-10.84, 4.7, 23.63], [-0.1, 5.86, 24.46], [-0.06, 0.0, 24.64], [-10.76, 2.21, 24.88], [-0.06, 3.29, 25.7], [-9.75, 4.84, 48.75], [-1.18, 4.37, 48.72], [-10.38, 2.63, 48.72], [1.81, 7.51, 47.08], [0.72, 3.5, 47.03], [1.26, 5.52, 45.44], [0.18, 1.48, 45.44], [-9.76, 4.84, 44.11], [-10.84, 0.83, 44.11], [-1.27, 4.17, 42.75], [-10.3, 2.83, 42.75], [1.81, 7.52, 41.18], [0.72, 3.5, 41.18], [1.26, 5.51, 39.58], [0.18, 1.5, 39.58], [-9.76, 4.84, 38.24], [-10.84, 0.83, 38.24], [-1.27, 4.17, 36.88], [-10.3, 2.83, 36.88], [1.81, 7.52, 35.31], [0.72, 3.5, 35.31], [1.26, 5.51, 33.71], [0.18, 1.5, 33.71], [-9.76, 4.84, 32.37], [-10.84, 0.83, 32.37], [-1.3, 4.2, 30.99], [-10.32, 2.82, 31.05], [1.79, 7.43, 29.45], [0.72, 3.53, 29.45], [-11.4, 5.38, 27.77], [0.04, 1.48, 27.82], [-10.74, 1.09, 27.11], [-4.69, 7.51, 48.75], [-9.13, 7.05, 48.72], [-5.33, 5.3, 48.72], [-8.31, 2.16, 47.08], [-7.23, 6.18, 47.03], [-8.85, 0.16, 45.44], [-7.77, 4.16, 45.44], [-4.7, 7.52, 44.11], [-5.78, 3.5, 44.11], [-9.21, 6.85, 42.75], [-5.24, 5.51, 42.75], [-8.31, 2.17, 41.18], [-7.23, 6.18, 41.18], [-8.85, 0.16, 39.58], [-7.77, 4.17, 39.58], [-4.7, 7.52, 38.24], [-5.78, 3.5, 38.24], [-9.21, 6.85, 36.88], [-5.24, 5.51, 36.88], [-8.31, 2.17, 35.31], [-7.23, 6.18, 35.31], [-8.85, 0.16, 33.71], [-7.77, 4.17, 33.71], [-4.7, 7.52, 32.37], [-5.78, 3.5, 32.37], [-9.22, 6.86, 31.04], [-5.24, 5.55, 31.0], [-8.33, 2.04, 29.55], [-7.24, 6.25, 29.44], [-8.67, 0.09, 27.74], [-8.12, 4.19, 28.06], [-6.13, 3.19, 27.29], [-1.8, 2.16, 48.75], [-6.24, 1.69, 48.72], [-0.27, 7.98, 48.72], [-3.25, 4.84, 47.08], [-4.34, 0.82, 47.03], [-3.8, 2.84, 45.44], [-2.71, 6.83, 45.44], [-1.81, 2.16, 44.11], [-0.72, 6.18, 44.11], [-6.32, 1.5, 42.75], [-2.35, 0.16, 42.75], [-3.25, 4.84, 41.18], [-4.34, 0.83, 41.18], [-3.8, 2.83, 39.58], [-2.71, 6.85, 39.58], [-1.81, 2.16, 38.24], [-0.72, 6.18, 38.24], [-6.32, 1.5, 36.88], [-2.35, 0.16, 36.88], [-3.25, 4.84, 35.31], [-4.34, 0.83, 35.31], [-3.8, 2.83, 33.71], [-2.71, 6.85, 33.71], [-1.81, 2.16, 32.37], [-0.72, 6.18, 32.37], [-6.26, 1.45, 31.02], [-2.34, 0.16, 31.02], [-3.25, 4.99, 29.37], [-4.29, 0.75, 29.38], [-3.84, 2.91, 27.9], [-2.66, 6.93, 27.58], [-0.48, 6.14, 26.92]], "relaxed_positions_A": [[-6.5, 3.81, 7.25], [-8.67, 5.14, 7.69], [-6.5, 7.33, 8.05], [-6.5, 1.39, 8.23], [-8.67, 2.65, 9.05], [-8.67, 5.54, 10.3], [-6.5, 6.88, 11.03], [-6.5, 1.02, 11.31], [-8.67, 3.16, 11.63], [-6.5, 4.48, 12.31], [-6.5, 7.33, 13.64], [-6.5, 0.61, 14.36], [-8.67, 2.76, 14.63], [-6.5, 4.92, 14.91], [-8.67, 6.23, 15.63], [-6.5, 1.05, 16.95], [-8.67, 2.36, 17.68], [-6.5, 4.52, 17.95], [-8.67, 6.68, 18.23], [-6.5, 7.99, 18.95], [-8.67, 2.81, 20.27], [-6.51, 4.12, 20.99], [-8.67, 6.28, 21.28], [-8.64, 0.41, 21.57], [-6.49, 1.75, 22.27], [-6.51, 4.68, 23.58], [-8.68, 6.02, 24.3], [-6.4, 7.96, 24.68], [-6.5, 2.27, 24.96], [-8.7, 3.76, 25.61], [-2.17, 3.81, 7.25], [-4.34, 5.14, 7.69], [-2.17, 7.33, 8.05], [-2.17, 1.39, 8.23], [-4.34, 2.65, 9.05], [-4.34, 5.54, 10.3], [-2.17, 6.88, 11.03], [-2.17, 1.02, 11.31], [-4.34, 3.16, 11.63], [-2.17, 4.48, 12.31], [-2.17, 7.33, 13.64], [-2.17, 0.61, 14.36], [-4.34, 2.76, 14.63], [-2.17, 4.92, 14.91], [-4.34, 6.23, 15.63], [-2.17, 1.05, 16.95], [-4.34, 2.36, 17.68], [-2.17, 4.52, 17.95], [-4.34, 6.68, 18.23], [-2.17, 7.99, 18.95], [-4.34, 2.81, 20.27], [-2.15, 4.14, 20.9], [-4.34, 6.27, 21.27], [-4.35, 0.4, 21.55], [-2.15, 1.7, 22.15], [-2.17, 4.55, 23.47], [-4.31, 5.88, 24.25], [-2.25, 8.01, 24.64], [-2.11, 2.1, 24.65], [-4.1, 3.52, 25.38], [-10.84, 3.81, 7.25], [-0.0, 5.14, 7.69], [-10.84, 7.33, 8.05], [-10.84, 1.39, 8.23], [-0.0, 2.65, 9.05], [-0.0, 5.54, 10.3], [-10.84, 6.88, 11.03], [-10.84, 1.02, 11.31], [-0.0, 3.16, 11.63], [-10.84, 4.48, 12.31], [-10.84, 7.33, 13.64], [-10.84, 0.61, 14.36], [0.0, 2.76, 14.63], [-10.84, 4.92, 14.91], [0.0, 6.23, 15.63], [-10.84, 1.05, 16.95], [0.0, 2.36, 17.68], [-10.84, 4.52, 17.95], [0.0, 6.68, 18.23], [-10.84, 7.99, 18.95], [0.0, 2.81, 20.27], [-10.87, 4.11, 21.07], [-0.02, 6.29, 21.23], [0.02, 0.37, 21.54], [-10.82, 1.68, 22.27], [-10.83, 4.68, 23.65], [-0.09, 5.85, 24.47], [-0.04, 0.0, 24.61], [-10.75, 2.21, 24.88], [-0.05, 3.28, 25.7], [-9.75, 4.84, 48.78], [-1.18, 4.37, 48.75], [-10.39, 2.63, 48.75], [1.8, 7.52, 47.11], [0.72, 3.5, 47.06], [1.26, 5.52, 45.48], [0.18, 1.48, 45.47], [-9.76, 4.85, 44.14], [-10.84, 0.83, 44.14], [-1.27, 4.18, 42.79], [-10.3, 2.84, 42.79], [1.8, 7.52, 41.21], [0.72, 3.51, 41.21], [1.26, 5.51, 39.62], [0.17, 1.5, 39.62], [-9.76, 4.85, 38.27], [-10.84, 0.83, 38.27], [-1.27, 4.18, 36.92], [-10.3, 2.84, 36.92], [1.8, 7.52, 35.34], [0.72, 3.51, 35.34], [1.26, 5.51, 33.75], [0.17, 1.5, 33.75], [-9.76, 4.85, 32.4], [-10.84, 0.83, 32.4], [-1.3, 4.2, 31.02], [-10.33, 2.82, 31.07], [1.78, 7.44, 29.48], [0.72, 3.54, 29.48], [-11.43, 5.4, 27.79], [0.04, 1.48, 27.86], [-10.74, 1.09, 27.13], [-4.7, 7.52, 48.78], [-9.13, 7.05, 48.75], [-5.33, 5.31, 48.75], [-8.32, 2.16, 47.11], [-7.23, 6.18, 47.06], [-8.86, 0.17, 45.48], [-7.77, 4.16, 45.47], [-4.7, 7.52, 44.14], [-5.79, 3.51, 44.14], [-9.22, 6.85, 42.79], [-5.24, 5.51, 42.79], [-8.32, 2.17, 41.21], [-7.23, 6.18, 41.21], [-8.86, 0.16, 39.62], [-7.77, 4.18, 39.62], [-4.7, 7.52, 38.27], [-5.79, 3.51, 38.27], [-9.22, 6.85, 36.92], [-5.24, 5.51, 36.92], [-8.32, 2.17, 35.34], [-7.23, 6.18, 35.34], [-8.86, 0.16, 33.75], [-7.77, 4.18, 33.75], [-4.7, 7.52, 32.4], [-5.79, 3.51, 32.4], [-9.22, 6.86, 31.06], [-5.25, 5.55, 31.03], [-8.34, 2.03, 29.57], [-7.24, 6.26, 29.46], [-8.66, 0.1, 27.76], [-8.09, 4.18, 28.08], [-6.12, 3.15, 27.33], [-1.81, 2.16, 48.78], [-6.24, 1.7, 48.75], [-0.27, 7.98, 48.75], [-3.26, 4.84, 47.11], [-4.34, 0.83, 47.06], [-3.8, 2.84, 45.48], [-2.72, 6.84, 45.47], [-1.81, 2.17, 44.14], [-0.73, 6.18, 44.14], [-6.33, 1.5, 42.79], [-2.35, 0.16, 42.79], [-3.26, 4.85, 41.21], [-4.34, 0.83, 41.21], [-3.8, 2.84, 39.62], [-2.72, 6.85, 39.62], [-1.81, 2.17, 38.27], [-0.73, 6.18, 38.27], [-6.33, 1.5, 36.92], [-2.35, 0.16, 36.92], [-3.26, 4.85, 35.34], [-4.34, 0.83, 35.34], [-3.8, 2.84, 33.75], [-2.72, 6.85, 33.75], [-1.81, 2.17, 32.4], [-0.73, 6.18, 32.4], [-6.27, 1.46, 31.04], [-2.35, 0.16, 31.05], [-3.26, 4.99, 29.4], [-4.3, 0.74, 29.41], [-3.82, 2.9, 27.93], [-2.7, 6.93, 27.6], [-0.5, 6.16, 26.94]], "largest_force_eV_per_A": 0.033}, "notes_on_the_results": {"warnings": ["InGaAs₂'s bare levels, and so the dipole, are those of its partly filled plane, and may be far from a real surface's. So may the line-up, where the crystals hardly bond."]}, "run_times": ["structure search with the learned potential PET-MAD and D3 (186 atoms): 321 s on 16 vCPUs (AMD EPYC).", "r²SCAN+rVV10 potentials and edges of a bulk crystal in our DFT code, 2 runs (4 to 5 atoms): 6 to 8 s each on 16 vCPUs (AMD EPYC).", "HSE06 band edges of a bulk crystal in our DFT code, 2 runs (4 to 5 atoms): 7 to 8 s each on 16 vCPUs (AMD EPYC).", "r²SCAN+rVV10 relaxation of a slab in our DFT code, 5 runs (90 to 186 atoms): 123 to 562 s each on 16 vCPUs (Intel Xeon).", "r²SCAN+rVV10 single point of a slab in our DFT code, 5 runs (90 to 186 atoms): 132 to 548 s each on 16 vCPUs (Intel Xeon)."]}